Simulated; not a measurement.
{"formula": "Ca3Sc2(SeO3)6", "space_group": "R-3c", "property": "effective masses", "method": {"name": "r²SCAN without spin–orbit coupling or phonons, as the bare bands' conductivity masses, averaged over each edge's carriers at 300 K", "program": "The DFT code and BoltzTraP2 26.3.1"}, "notes": ["A carrier's mass is the harmonic mean over directions.", "The distance to the next band is the least at one k-point, among the states within 0.1 eV of the edge.", "A density-of-states mass gives the effective density of states at 300 K, and can lie under the conductivity mass where a band isn't parabolic.", "The remaining notes are on the crystal's structure and ground state.", "The gap in r²SCAN is typically 20 to 30% too narrow, by our tests."], "caution": "Some of these results are doubtful; see the notes after them.", "values": {"electron_mass_mₑ": 3.7, "electron_masses_by_direction_mₑ": {"in the ab plane": 4.0, "along c": 3.2}, "electron_density_of_states_mass_mₑ": 3.0, "effective_density_of_conduction_states_at_300_K_per_cm3": 1.3e+20, "conduction_bottom_at": "Γ", "distance_to_the_next_conduction_band_eV": 0.0, "hole_mass_mₑ": 21, "hole_masses_by_direction_mₑ": {"in the ab plane": 34, "along c": 12}, "hole_density_of_states_mass_mₑ": 13, "effective_density_of_valence_states_at_300_K_per_cm3": 1.1e+21, "valence_top_at": "Γ", "distance_to_the_next_valence_band_eV": 0.0}, "structure": {"cell": {"a": 8.612, "c": 40.181}, "sites": [["Ca", "18e", 0.4117, 0, 0.25], ["Sc", "6a", 0, 0, 0.25], ["Sc", "6b", 0, 0, 0], ["Se", "36f", 0.0146, 0.3013, 0.8022], ["O", "36f", 0.0643, 0.232, 0.3925], ["O", "36f", 0.0688, 0.2184, 0.0316], ["O", "36f", 0.1018, 0.2264, 0.2184]], "relaxed_in": "r²SCAN", "starting_structure": "a guess, made by putting other elements into another crystal's structure, and relaxing or resizing it with learned potentials"}, "ground_state": {"method": "r²SCAN", "program": "dft", "energy_above_hull_meV_per_atom": 0, "magnetic_order": "none"}, "notes_on_the_results": {"on_the_method": {"known_error": "We have no test on bands as narrow as its electrons' and holes', whose masses depend strongly on the functional, and whose real carriers often hop as small polarons."}}, "run_times": {"this_property": ["r²SCAN single point with band energies, 6 runs (58 atoms, 16 k-points): from 14 s (bands at 11 k-points) to 4.8 min (bands at 320 k-points) on 16 vCPUs (AMD EPYC), summing to 12 min.", "BoltzTraP2, band interpolation and Boltzmann transport (58 atoms, 16 bands, 91 irreducible k-points): 7 s on 4 vCPUs (AMD EPYC).", "Together these used 3.1 vCPU-hours."]}}